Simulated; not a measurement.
{"formula": "Y3Sc3IrGe2", "space_group": "Amm2", "property": "magnetic ground state among collinear orders", "method": {"name": "r²SCAN", "program": "dft", "known_error": "On metals with no moment on V to Ni or in an f shell in our tests, it told rightly whether a magnet has a net moment or is an antiferromagnet in 4 of 7, gave moments to 7 of 18 that have no magnetic order, and made weak magnets' moments several times too large. Its competing phases and elements may have used any of our builds. Put on one zero, their energies agreed within 0.13 meV per atom in nine of ten, but about one magnetic run in fifty ended in another state."}, "notes": ["The moments are spins alone, and a site's is that within a sphere whose radius is about 0.4 of its atom's shortest bond.", "A label such as Y2 counts that element's sites, in the structure's order.", "The values with spin–orbit coupling rest on a further run, with no atom moved and the spins started along c. All the others leave it out."], "caution": "Some of these results are doubtful; see the notes after them.", "values": {"magnetic_order": "antiferromagnetic", "kind_of_order_is_decided_in_this_method": true, "net_moment_μB_per_formula_unit": 0.0, "site_moments_μB": {"Y2": [0.19, -0.19], "Sc2": [0.15, -0.15]}, "with_spin_orbit": {"sizes_of_spin_moments_μB": {"Y": {"from": 0.0, "to": 0.19}}}, "without_it_on_the_same_k_points": {"sizes_of_spin_moments_μB": {"Y": {"from": 0.0, "to": 0.19}}}, "list_of_orders": [{"order": "the ground state's order (spins opposed in all of the Sc–Sc pairs at 3.12 Å and none at 5.06 Å)", "energy_meV_per_magnetic_atom": -3.5}, {"order": "parallel spins (0.1 μB on Y)", "energy_meV_per_magnetic_atom": 0}, {"order": "spins opposed in none of the Sc–Sc pairs at 3.12 Å and 2/3 at 5.06 Å (0.1 μB on Y)", "energy_meV_per_magnetic_atom": 9.9}, {"order": "no moments", "energy_meV_per_magnetic_atom": 15.5}]}, "structure": {"cell": {"a": 4.192, "b": 13.043, "c": 7.524}, "sites": [["Y", "2a", 0, 0, 0], ["Y", "4d", 0, 0.2059, 0.3819], ["Sc", "2b", 0.5, 0, 0.3544], ["Sc", "4e", 0.5, 0.1222, 0.7039], ["Ir", "2a", 0, 0, 0.6028], ["Ge", "4e", 0.5, 0.1648, 0.087]], "relaxed_in": "r²SCAN", "starting_structure": "a guess, made by putting other elements into another crystal's structure, and relaxing or resizing it with learned potentials"}, "ground_state": {"method": "r²SCAN", "program": "dft", "energy_above_hull_meV_per_atom": 0}, "notes_on_the_results": {"notes": ["By their coarse meshes of k-points, the list's energies can be several meV off.", "The crystal's relaxation began in space group P-62m with 9 atoms in the primitive cell, and didn't keep that symmetry.", "Spins are opposed in all of the Sc2–Sc2 pairs at 3.19 Å and in none of the Sc2–Y2 pairs at 3.35 Å. Only some starts reach its moments, and DFT often gives such a metal moments that the real one lacks, so this one's may not be real.", "This is the lowest state found from nine collinear starts. The list's distances and energies, per magnetic atom, are from rougher runs with fewer k-points, on the structure relaxed from parallel spins. With the two compared states relaxed and with the full k-points, this state lies 13.3 meV per magnetic atom below parallel spins. The atoms that count as magnetic here are 2/3 of the Y and 2/3 of the Sc."]}}